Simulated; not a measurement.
{"series": "A free film of a compound in the phase polar orthorhombic (Pca2₁) with (111) faces, 10 layers of cations thick, at its crystal's own lattice, with 4 × (H2O taken up) on each face of the cell, with 1 × (H⁺ taken off on the polarisation's positive face and H⁺ added on its negative one) in the cell", "what_changes": "the compound", "about": "These values are gathered from the members' own records, and the series may have further members that aren't given here. A pair of members is compared in the methods that have both. The methods disagree on it if two put it in opposite orders, each by more than any stated margin, and it's otherwise too close to tell if one is within that margin. Signs are counted likewise. A percentage is null where the mean size is within the margin. Agreement between methods doesn't show that they're right.", "quantities": [{"quantity": "the mean surface energy of its two faces, against free H2O at 0 K, in J/m²", "methods_and_checks": ["Single points, in VASP unless another code is named, on r²SCAN+rVV10 structures that the learned potential PET-MAD searched, at 0 K with static nuclei. One-shot HSE06 is HSE06's energy and levels on r²SCAN+rVV10's orbitals, without self-consistency. It hasn't been checked against measurements. A search with twice the effort, from another seed, found a lower form, by over 0.02 J/m², in 3 of 34 films with an ending or moved ions that keep their phase. The largest gain was 0.09 J/m², or 8% of their mean surface energy. The records give the forms so found, but a film with no such start may have missed as much."], "members": [{"member": "HfO2", "note": "The first empty level of the film lies so near the vacuum's that it may be a state of the vacuum. Some of its molecules are on no cation, and its levels depend on how those are turned, so they aren't compared.", "r²SCAN+rVV10": -0.292, "r²SCAN": -0.33, "PBEsol": -0.413, "LDA": -0.743, "one-shot HSE06": -0.198}, {"member": "ZrO2", "note": "The bare film that its change counts from is only metastable, 0.02 J/m² over one that has left the phase, in r²SCAN+rVV10. Some of its molecules are on no cation, and its levels depend on how those are turned, so they aren't compared.", "r²SCAN+rVV10": -0.319, "r²SCAN": -0.338, "PBEsol": -0.4, "LDA": -0.733, "one-shot HSE06": -0.179}, {"member": "Hf0.5Zr0.5O2", "note": "Some of its molecules are on no cation, and its levels depend on how those are turned, so they aren't compared.", "r²SCAN+rVV10": -0.304, "r²SCAN": -0.326, "PBEsol": -0.398, "LDA": -0.736, "one-shot HSE06": -0.167}], "agreement": {"margin": 0.02, "all methods": {"on_each_member's_sign": {"agree": 3, "disagree": 0}, "on_each_pair's_order": {"agree": 0, "disagree": 0, "too_close_to_tell": 3}}, "r²SCAN against r²SCAN+rVV10": {"on_each_member's_sign": {"agree": 3, "disagree": 0}, "on_each_pair's_order": {"agree": 0, "disagree": 0, "too_close_to_tell": 3}, "mean_difference": -0.0263, "mean_absolute_difference_as_percent_of_the_mean_size": 8.6, "mean_absolute_difference_in_changes_between_members_as_percent_of_their_mean_size": null}, "PBEsol against r²SCAN+rVV10": {"on_each_member's_sign": {"agree": 3, "disagree": 0}, "on_each_pair's_order": {"agree": 0, "disagree": 0, "too_close_to_tell": 3}, "mean_difference": -0.0987, "mean_absolute_difference_as_percent_of_the_mean_size": 32.3, "mean_absolute_difference_in_changes_between_members_as_percent_of_their_mean_size": null}, "LDA against r²SCAN+rVV10": {"on_each_member's_sign": {"agree": 3, "disagree": 0}, "on_each_pair's_order": {"agree": 0, "disagree": 0, "too_close_to_tell": 3}, "mean_difference": -0.432, "mean_absolute_difference_as_percent_of_the_mean_size": 141.7, "mean_absolute_difference_in_changes_between_members_as_percent_of_their_mean_size": null}, "one-shot HSE06 against r²SCAN+rVV10": {"on_each_member's_sign": {"agree": 3, "disagree": 0}, "on_each_pair's_order": {"agree": 0, "disagree": 0, "too_close_to_tell": 3}, "mean_difference": 0.124, "mean_absolute_difference_as_percent_of_the_mean_size": 40.5, "mean_absolute_difference_in_changes_between_members_as_percent_of_their_mean_size": null}}}, {"quantity": "the film's energy over the compound's usual crystal, against free H2O at 0 K, in meV per cation", "methods_and_checks": ["Single points, in VASP unless another code is named, on r²SCAN+rVV10 structures that the learned potential PET-MAD searched, at 0 K with static nuclei. One-shot HSE06 is HSE06's energy and levels on r²SCAN+rVV10's orbitals, without self-consistency. It hasn't been checked against measurements. A search with twice the effort, from another seed, found a lower form, by over 0.02 J/m², in 3 of 34 films with an ending or moved ions that keep their phase. The largest gain was 0.09 J/m², or 8% of their mean surface energy. The records give the forms so found, but a film with no such start may have missed as much."], "members": [{"member": "HfO2", "note": "The first empty level of the film lies so near the vacuum's that it may be a state of the vacuum. Some of its molecules are on no cation, and its levels depend on how those are turned, so they aren't compared.", "r²SCAN+rVV10": 3.8, "r²SCAN": 15.4, "PBEsol": 2.0, "LDA": -55.6, "one-shot HSE06": 44.1}, {"member": "ZrO2", "note": "The bare film that its change counts from is only metastable, 0.02 J/m² over one that has left the phase, in r²SCAN+rVV10. Some of its molecules are on no cation, and its levels depend on how those are turned, so they aren't compared.", "r²SCAN+rVV10": -10.8, "r²SCAN": 1.7, "PBEsol": -4.8, "LDA": -64.6, "one-shot HSE06": 36.8}, {"member": "Hf0.5Zr0.5O2", "note": "Some of its molecules are on no cation, and its levels depend on how those are turned, so they aren't compared.", "r²SCAN+rVV10": -4.3, "r²SCAN": 8.4, "PBEsol": -1.2, "LDA": -60.9, "one-shot HSE06": 42.5}], "agreement": {"margin": 3.0, "all methods": {"on_each_member's_sign": {"agree": 0, "disagree": 3}, "on_each_pair's_order": {"agree": 2, "disagree": 0, "too_close_to_tell": 1}}, "r²SCAN against r²SCAN+rVV10": {"on_each_member's_sign": {"agree": 1, "disagree": 1, "too_close_to_tell": 1}, "on_each_pair's_order": {"agree": 3, "disagree": 0}, "mean_difference": 12.3, "mean_absolute_difference_as_percent_of_the_mean_size": 194.7, "mean_absolute_difference_in_changes_between_members_as_percent_of_their_mean_size": 7.5}, "PBEsol against r²SCAN+rVV10": {"on_each_member's_sign": {"agree": 1, "disagree": 0, "too_close_to_tell": 2}, "on_each_pair's_order": {"agree": 3, "disagree": 0}, "mean_difference": 2.43, "mean_absolute_difference_as_percent_of_the_mean_size": 57.7, "mean_absolute_difference_in_changes_between_members_as_percent_of_their_mean_size": 53.4}, "LDA against r²SCAN+rVV10": {"on_each_member's_sign": {"agree": 2, "disagree": 1}, "on_each_pair's_order": {"agree": 3, "disagree": 0}, "mean_difference": -56.6, "mean_absolute_difference_as_percent_of_the_mean_size": 898.4, "mean_absolute_difference_in_changes_between_members_as_percent_of_their_mean_size": 38.4}, "one-shot HSE06 against r²SCAN+rVV10": {"on_each_member's_sign": {"agree": 1, "disagree": 2}, "on_each_pair's_order": {"agree": 2, "disagree": 0, "too_close_to_tell": 1}, "mean_difference": 44.9, "mean_absolute_difference_as_percent_of_the_mean_size": 712.7, "mean_absolute_difference_in_changes_between_members_as_percent_of_their_mean_size": 50.0}}}, {"quantity": "the energy of the change from the bare film, against free H2O at 0 K, in eV for the whole cell", "methods_and_checks": ["Single points, in VASP unless another code is named, on r²SCAN+rVV10 structures that the learned potential PET-MAD searched, at 0 K with static nuclei. One-shot HSE06 is HSE06's energy and levels on r²SCAN+rVV10's orbitals, without self-consistency. It hasn't been checked against measurements. A search with twice the effort, from another seed, found a lower form, by over 0.02 J/m², in 3 of 34 films with an ending or moved ions that keep their phase. The largest gain was 0.09 J/m², or 8% of their mean surface energy. The records give the forms so found, but a film with no such start may have missed as much."], "members": [{"member": "HfO2", "note": "The first empty level of the film lies so near the vacuum's that it may be a state of the vacuum. Some of its molecules are on no cation, and its levels depend on how those are turned, so they aren't compared.", "r²SCAN+rVV10": -12.621, "r²SCAN": -11.285, "PBEsol": -11.319, "LDA": -14.615, "one-shot HSE06": -9.612}, {"member": "ZrO2", "note": "The bare film that its change counts from is only metastable, 0.02 J/m² over one that has left the phase, in r²SCAN+rVV10. Some of its molecules are on no cation, and its levels depend on how those are turned, so they aren't compared.", "r²SCAN+rVV10": -11.78, "r²SCAN": -10.432, "PBEsol": -10.492, "LDA": -13.857, "one-shot HSE06": -8.865}, {"member": "Hf0.5Zr0.5O2", "note": "Some of its molecules are on no cation, and its levels depend on how those are turned, so they aren't compared.", "r²SCAN+rVV10": -12.023, "r²SCAN": -10.672, "PBEsol": -10.743, "LDA": -14.051, "one-shot HSE06": -9.031}], "agreement": {"margin": 0.03, "all methods": {"on_each_member's_sign": {"agree": 3, "disagree": 0}, "on_each_pair's_order": {"agree": 3, "disagree": 0}}, "r²SCAN against r²SCAN+rVV10": {"on_each_member's_sign": {"agree": 3, "disagree": 0}, "on_each_pair's_order": {"agree": 3, "disagree": 0}, "mean_difference": 1.34, "mean_absolute_difference_as_percent_of_the_mean_size": 11.1, "mean_absolute_difference_in_changes_between_members_as_percent_of_their_mean_size": 1.8}, "PBEsol against r²SCAN+rVV10": {"on_each_member's_sign": {"agree": 3, "disagree": 0}, "on_each_pair's_order": {"agree": 3, "disagree": 0}, "mean_difference": 1.29, "mean_absolute_difference_as_percent_of_the_mean_size": 10.6, "mean_absolute_difference_in_changes_between_members_as_percent_of_their_mean_size": 2.6}, "LDA against r²SCAN+rVV10": {"on_each_member's_sign": {"agree": 3, "disagree": 0}, "on_each_pair's_order": {"agree": 3, "disagree": 0}, "mean_difference": -2.03, "mean_absolute_difference_as_percent_of_the_mean_size": 16.7, "mean_absolute_difference_in_changes_between_members_as_percent_of_their_mean_size": 9.9}, "one-shot HSE06 against r²SCAN+rVV10": {"on_each_member's_sign": {"agree": 3, "disagree": 0}, "on_each_pair's_order": {"agree": 3, "disagree": 0}, "mean_difference": 2.97, "mean_absolute_difference_as_percent_of_the_mean_size": 24.5, "mean_absolute_difference_in_changes_between_members_as_percent_of_their_mean_size": 11.2}}}, {"quantity": "the mean surface stress, in N/m", "methods_and_checks": ["Single points, in VASP unless another code is named, on r²SCAN+rVV10 structures that the learned potential PET-MAD searched, at 0 K with static nuclei. One-shot HSE06 is HSE06's energy and levels on r²SCAN+rVV10's orbitals, without self-consistency. It hasn't been checked against measurements. A search with twice the effort, from another seed, found a lower form, by over 0.02 J/m², in 3 of 34 films with an ending or moved ions that keep their phase. The largest gain was 0.09 J/m², or 8% of their mean surface energy. The records give the forms so found, but a film with no such start may have missed as much."], "members": [{"member": "HfO2", "note": "The first empty level of the film lies so near the vacuum's that it may be a state of the vacuum. Some of its molecules are on no cation, and its levels depend on how those are turned, so they aren't compared.", "r²SCAN+rVV10": 0.94}, {"member": "ZrO2", "note": "The bare film that its change counts from is only metastable, 0.02 J/m² over one that has left the phase, in r²SCAN+rVV10. Some of its molecules are on no cation, and its levels depend on how those are turned, so they aren't compared.", "r²SCAN+rVV10": 1.01}, {"member": "Hf0.5Zr0.5O2", "note": "Some of its molecules are on no cation, and its levels depend on how those are turned, so they aren't compared.", "r²SCAN+rVV10": 1.31}]}, {"quantity": "the polar shift in the film's middle, as a percentage of the crystal's", "methods_and_checks": ["Single points, in VASP unless another code is named, on r²SCAN+rVV10 structures that the learned potential PET-MAD searched, at 0 K with static nuclei. One-shot HSE06 is HSE06's energy and levels on r²SCAN+rVV10's orbitals, without self-consistency. It hasn't been checked against measurements. A search with twice the effort, from another seed, found a lower form, by over 0.02 J/m², in 3 of 34 films with an ending or moved ions that keep their phase. The largest gain was 0.09 J/m², or 8% of their mean surface energy. The records give the forms so found, but a film with no such start may have missed as much. With hydrogen on the faces, the levels depend on which of several nearly tied arrangements is lowest. In 33 of our first 94 watered films with several forms, those within 0.1 eV of each other differed by over 0.5 eV in the vacuum's step, and by up to 1.9 eV, or 30% of an ionisation energy."], "members": [{"member": "HfO2", "note": "The first empty level of the film lies so near the vacuum's that it may be a state of the vacuum. Some of its molecules are on no cation, and its levels depend on how those are turned, so they aren't compared.", "r²SCAN+rVV10": 103.0}, {"member": "ZrO2", "note": "The bare film that its change counts from is only metastable, 0.02 J/m² over one that has left the phase, in r²SCAN+rVV10. Some of its molecules are on no cation, and its levels depend on how those are turned, so they aren't compared.", "r²SCAN+rVV10": 103.0}, {"member": "Hf0.5Zr0.5O2", "note": "Some of its molecules are on no cation, and its levels depend on how those are turned, so they aren't compared.", "r²SCAN+rVV10": 104.0}]}]}